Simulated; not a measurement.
{"property": "local vibrational modes of a defect", "host": "zinc-blende GaP", "formula": "GaP", "defect": "N on a site of P paired with a vacancy of Ga", "symbol": "N_P–v_Ga", "charge": "-3", "space_group_of_the_host": "F-43m", "series": ["Local modes of N on a site of P paired with another defect, in zinc-blende GaP", "Local modes of N_P–v_Ga in zinc-blende GaP, by charge", "Local modes of N_P–v_Ga(-3) across hosts"], "method": "Every value is calculated by DFT, and not measured, in the plane-wave PAW program VASP 6.6.1, and is in the meta-GGA r²SCAN unless it's under another method's name. The cell has 64 sites, on the lattice of r²SCAN in our DFT code, with a shifted 2×2×2 k-mesh, a cutoff of 500 eV and the PAW files Ga_d_GW, N_GW_new and P_GW. Its charge has a uniform background, and its forces no correction for that. Each run began with a rough one in PBEsol, from neutral atoms, whose mismatch in charge can set off a BRMIX warning there. The form and spin that it starts from were the lowest at this charge in HSE06, in a search of many sites, shapes and spins in our DFT code, on an earlier build, in which this charge is stable for some Fermi levels. That leaves out states whose carrier spreads into the host's bands. Such a search misses a lower form in about 4% of cases. r²SCAN relaxed that start, and moved the light atom (N#1) by ±0.02 Å along three axes. The other force constants began as the perfect supercell's in r²SCAN, with guessed springs for new bonds. Those that a local mode needs were then calculated, by further moves along it, until at least 95% of it lay along calculated moves. That analysis is by our own code. To compare methods, r²SCAN, the screened hybrid HSE06 and the GGAs PBEsol and RPBE were each set to relax the defect in a cell of 64 sites with one k-point, and to move it there along the highest of those modes, up to three (only the highest of a degenerate set), allowing for a small change in their shape. All keep that one lattice. Each method's own would change its values. There is no dispersion term, spin–orbit coupling, temperature or zero-point expansion of the lattice.", "lab_check": "For modes of heavier atoms, r²SCAN passed a check against 45 measured lines in semiconductors, with none in an oxide. It found no mode for one. Its harmonic values of the rest were 2.0% off on average and 9% at worst, and its changes between defects in one host were 8% off, with the right sign in 269 of the 270 that were over 3%. HSE06 was about 2% off, and PBEsol and RPBE 3 to 4% too low. Over both H and heavier atoms, 45 isotope shifts were 4.6% off. Most of the measured lines were read in abstracts, reviews and tables, and no mode in a gap of the host's bands was among them.", "known_error": "No larger cell was tried in this host. In silicon, a cell of this size with this k-mesh mostly gave wavenumbers up to 3% lower than one of 216 sites, and another structure for H beside Pt or Ag. Harder PAW files at 950 eV changed 115 defects' modes by 0.5% on average and 7% at most. Moving every atom changed three defects' by at most 0.2%. A mode near a band's edge can count as local in one cell and not in another, and one can be missed if it's weakly localised, above all in a gap, or if it lies mostly on a displaced neighbour. Under 1,000 cm⁻¹ HSE06's values, which come from its forces, are now and then rough. ", "definitions": "A local mode here lies outside the perfect crystal's phonon bands (over 1% above their top, or in a gap and 2.5% clear of them), and has at least 30% of its kinetic energy on the light atoms and their neighbours. The defect's other atoms may have modes of their own, which are given apart, and only where they were calculated and lie over 2% above the bands. The point group is that of the atoms within about 3 Å of the defect, to 0.05 Å. Modes that it makes degenerate are given as one, at their mean, since the cell's shape and its k-points can split them, and can lower the point group too. Wavenumbers are harmonic unless they're called anharmonic, and are for each element's commonest isotope. Whether a mode shows in infrared absorption or Raman scattering isn't calculated. A light atom's force constants and own wavenumbers are with every other atom held, along its three principal axes, and aren't lines of a spectrum. Its quartiles are those of the wavenumbers among which its kinetic energy along that axis is shared once all atoms move. Inside the host's bands these are rough, since they rest mostly on the perfect crystal's force constants, and are no sharp lines. A small v is a vacancy.", "structure_in_r²SCAN": {"shape": "One N lies 0.43 Å from a 4-fold site of P, with 3 Ga at 1.92 Å. A 4-fold site of Ga is empty, 2.80 Å from the N.", "point_group": "C3v", "atoms_Å": {"N#1": "0.000 0.000 0.000", "Ga#2": "-0.951 -0.950 -1.367", "Ga#3": "1.368 -0.951 0.950", "Ga#4": "-0.950 1.368 0.951"}, "largest_force_left_eV/Å": 0.005}, "electrons_in_r²SCAN": {"net_spin_μB": 0, "least_gap_within_one_spin_at_the_k_point_eV": 1.68, "energies_of_other_net_spins_above_it_unrelaxed_with_64_sites_and_one_k_point_eV": {"2 μB": 1.88}}, "top_of_the_host's_phonon_bands_in_r²SCAN": "398 cm⁻¹, from the force constants of a perfect cell of 216 sites. Those lack the long-range field of the longest longitudinal optical waves, which may lie higher, or in a gap. Without that field a gap among the optical bands can also close, and a mode in it then isn't listed.", "local_modes": [{"r²SCAN_wavenumber_cm⁻¹": 643, "degeneracy": 2, "split_in_this_cell_into_cm⁻¹": [643, 643], "lies": "62% above the host's phonon bands", "shares_of_its_kinetic_energy": {"N#1": 0.92, "Ga#2": 0.03, "Ga#3": 0.03, "Ga#4": 0.03}, "isotopes_in_r²SCAN": [{"change": "¹⁵N in place of ¹⁴N at N#1", "wavenumber_cm⁻¹": 623, "shift_cm⁻¹": -19.9}], "by_method_with_64_sites_and_one_k_point_cm⁻¹": {"r²SCAN": 645, "HSE06": 649, "PBEsol": 627, "RPBE": 614}, "methods'_range_as_%_of_their_mean": 5.5}, {"r²SCAN_wavenumber_cm⁻¹": 298, "degeneracy": 1, "lies": "in the gap between the host's phonon bands, from 255 to 329 cm⁻¹", "shares_of_its_kinetic_energy": {"N#1": 0.29, "Ga#3": 0.07, "Ga#2": 0.07, "Ga#4": 0.07}, "moves_for_a_longest_of_1": {"N#1": "0.58 0.58 -0.58", "Ga#2": "-0.14 -0.14 -0.10", "Ga#3": "0.10 -0.14 0.14", "Ga#4": "-0.14 0.10 0.14"}, "changes_of_bonds_with_those_moves": {"N#1–Ga#3": 0.37, "N#1–Ga#2": 0.37, "N#1–Ga#4": 0.37}, "direction_of_N#1's_move": "0° from a ⟨111⟩ direction", "isotopes_in_r²SCAN": [{"change": "¹⁵N in place of ¹⁴N at N#1", "wavenumber_cm⁻¹": 295, "shift_cm⁻¹": -2.5}], "by_method_with_64_sites_and_one_k_point_cm⁻¹": {"r²SCAN": 302, "HSE06": 305, "PBEsol": 292, "RPBE": 294}, "methods'_range_as_%_of_their_mean": 4.4}], "light_atoms_in_r²SCAN": [{"atom": "N#1", "neighbours_Å": {"Ga#3": 1.917, "Ga#2": 1.917, "Ga#4": 1.918}, "principal_axes": [{"axis": "0.36 0.45 0.81", "force_constant_eV/Å²": 19.6, "own_wavenumber_cm⁻¹": 617, "quartiles_cm⁻¹": [640, 640, 640]}, {"axis": "0.73 -0.68 0.05", "force_constant_eV/Å²": 19.6, "own_wavenumber_cm⁻¹": 617, "quartiles_cm⁻¹": [640, 640, 640]}, {"axis": "0.58 0.58 -0.58", "force_constant_eV/Å²": 3.59, "own_wavenumber_cm⁻¹": 264, "quartiles_cm⁻¹": [210, 290, 300]}]}], "bonds_by_method_with_64_sites_and_one_k_point_Å": {"mean from N#1 to Ga#3, Ga#2 and Ga#4": {"r²SCAN": 1.919, "HSE06": 1.91, "PBEsol": 1.914, "RPBE": 1.93}}, "host_crystal": {"primitive_cell_Å": ["2.7260 -2.7260 0.0000", "-2.7260 0.0000 -2.7260", "2.7260 2.7260 0.0000"], "supercell_matrices": {"64 sites": [[-2, -4, -2], [-2, 0, 2], [-2, 0, -2]]}}, "run_times": ["r²SCAN relaxation, force constants and local modes, in VASP, in the small cell, on a 2×2×2 k-mesh (63 atoms): 3,680 s on 32 vCPUs (Intel Xeon).", "r²SCAN relaxation and displacements, in VASP, in the small cell (63 atoms): 1,169 s on 16 vCPUs (AMD EPYC).", "HSE06 relaxation and displacements, in VASP, in the small cell (63 atoms): 1,588 s on 32 vCPUs (AMD EPYC).", "PBEsol relaxation and displacements, in VASP, in the small cell (63 atoms): 339 s on 16 vCPUs (Intel Xeon).", "RPBE relaxation and displacements, in VASP, in the small cell (63 atoms): 465 s on 16 vCPUs (AMD EPYC).", "r²SCAN single point at another spin, in VASP, in the small cell (63 atoms): 168 s on 16 vCPUs (AMD EPYC)."]}